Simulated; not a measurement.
{"film": "amorphous Ga–Zn oxide (Ga:Zn = 2:1)", "defect": "an oxygen vacancy", "series": "Oxygen vacancies in amorphous Ga–Zn oxide (Ga:Zn = 2:1), from site to site", "method": "Plane-wave PAW DFT in our DFT code, at the one k-point (¼, ¼, ¼) and at the film's own fixed lattice. r²SCAN found the structures, with the middle of a smooth cutoff at 330 eV in the searches and then at 540 eV. HSE06, DD-PBE0 and HISS are single points at those structures, at 510 eV. DD-PBE0 has 1/ε∞ = 0.313 of exact exchange, by the film's calculated ε∞, and HISS is a double range-separated hybrid. An even number of electrons was relaxed without spin, and then tested for a lower magnetic state in r²SCAN, but in the hybrids only at saddles with a narrow gap. \"HSE06, relaxed\" is no single point, but has each structure converged again in HSE06. At each charge DFT relaxed starting structures about the site, and for a full shell that stayed there a learned potential proposed more. The lowest form at the site was taken, which needn't be the lowest in the cell. Where hops were searched, it then settled, step by step, into any lower minimum that it reaches with its electrons kept, either over less than 0.2 eV or, if that minimum is no hop away, by a way no higher than its lowest hop. Values are for the settled form unless they say otherwise. A vacancy lies at that O site of the perfect film which is left over when all O are matched to those by the least movement, so it can move while trapped electrons stay on some of the same metals. An ionised one often settles at another site, and its main level then includes that move. Annealing, which wasn't done, would let an ionised one find lower sites and the glass close up further about it, and so raise its levels. A hop moves an O or H by over 1.5 Å to another site, or changes what an H is bonded to. It keeps any trapped electrons at every minimum and saddle on its way, and in r²SCAN has a barrier back of at least 0.15 eV. Its barrier is r²SCAN's highest saddle over the start, with no zero-point energy or correction for images. Where it has several, those within 0.1 eV of that one were tested too, and some lower ones, as where its prefactor is large. Its rate adds the waiting time over any of them that lengthens the wait by a quarter or more in some method. An untested one may still be the slowest. A rate is along that one way, and counts no time in any minimum but the start. A hop's end may fall further. A single hop may be undone, so these aren't the activation energies of diffusion. Climbing-image nudged elastic bands (NEBs) ran towards the likeliest neighbouring minima. A saddle was sought at each hump, and any that converged was relaxed down both sides, until saddles, or NEBs with no hump, joined the two ends, or a few rounds had run. The lowest hops found are given, with each sort of end in turn. Rates are from harmonic transition-state theory with quantum modes and no thermal expansion, times Skodje and Truhlar's tunnelling factor for a parabolic barrier. A prefactor is one saddle's rate divided by exp(−barrier/kT), so it includes the zero-point energy, which the barrier leaves out. Every method's rate has r²SCAN's prefactor, in which any other mode within 15 cm⁻¹ of zero counts as 15. The modes are the whole cell's, at the lower cutoff. Structures and charges are r²SCAN's. In, Ga and Zn count as bonded to O within 2.65, 2.35 and 2.5 Å, and to H within 2.45, 2.2 and 2.25. A bond to O is broken or made if it passes that by 0.15 Å on both sides. Coordinates are in Å from the O, the vacant site, the H or the middle of two H.", "film's_making": "The film is modelled by 8 cubic, periodic and stoichiometric cells of 168 atoms, with no surface and no hydrogen of their own. A learned potential cooled each from a melt, at 10 K/ps from 1,900 to 700 K, at no pressure. r²SCAN relaxed the cells to zero pressure, though a cube keeps a shear stress of about 1 GPa, and aged them: it put a vacancy (neutral, and +2) or a proton at each O, or a hydride beside each metal atom, relaxed, undid that and relaxed again, and kept any form that was over 0.04 eV lower with no O–O or metal–metal bond. A wider search can still find lower ones. A sputtered or ALD film isn't made so, and its structure may differ.", "known_errors": "At 34 sites r²SCAN's search was repeated with twice the effort and another seed. Of their 50 lowest barriers, 37 stayed within 0.05 eV. The rest moved by a median of 24%, and three several-fold, mostly as the defect began in another form. At the full cutoff and with opposite finite differences, 12 hops' r²SCAN prefactors moved by 0.08 of a decade (root mean square; 20%), but the harmonic approximation itself wasn't tested. Converged again in cells eight times as large, in r²SCAN at the lower cutoff, 61 barriers moved by 0.10 eV (root mean square; 12% of their mean), and most where the defect rearranges the film widely. Nine more had saddles whose filled level lay over r²SCAN's conduction edge or within 0.3 eV of it, and at least four of those ionised. Even with their electrons kept at the defect, the nine fell by 25% on average (17% in HSE06 at those structures), and two by over 75%. At the same structures, 31 r²SCAN barriers differed in VASP by 0.05 eV (root mean square; 6%). Against the RPA at the same structures, 36 barriers of defects with H were on average 12% lower in r²SCAN, and 7 to 8% in HSE06 and DD-PBE0, while HISS's scattered by 12%. For 24 of bare vacancies, the root mean square difference was 5% in HSE06 and DD-PBE0, 10% in r²SCAN and 14% in HISS. ", "lab_check": "We found no measured barrier or rate that is known to be this defect's, so these values are unchecked. Models of films' anneals and transistors' drift that were built on like calculations have missed their tests against measurements.", "cell": {"atoms": "Ga48 Zn24 O96", "side_Å": 12.79, "film's_density_g/cm³": 5.08}, "site": "cell 5, site 152 (Ga2Zn), an O that was chosen at random, apart from its cell's others", "charges": [{"charge": "+2", "start": {"vacant_O_site_in_the_perfect_film,_which_isn't_the_chosen_one": {"its_metals_(and_how_many_O_each_has)": "Zn at 1.86 Å (4 O), Ga at 1.89 Å (5 O), Ga at 1.92 Å (5 O)", "Bader_charge_e": -1.3, "electron's_potential_energy_over_the_mean_at_O_eV": 0.2}}, "search": "24 relaxations at neighbouring places, 59 NEBs and 63 saddles, after pooling with another search in this cell", "hops": [{"hop": "the vacancy moves", "saddles_on_the_way": 3, "at_the_highest": "a rearrangement on the way", "film's_change": {"furthest_move": "Ga by 1.72 Å", "move_over_0.5_Å": "1 Ga, 9 O and 2 Zn", "bonds_broken": "2 Ga–O and 4 Zn–O", "bonds_made": "4 Ga–O and 5 Zn–O"}, "saddle": {"its_unstable_mode_moves_most": "Ga", "moving_O's_metals": "Ga at 1.82 Å (4 O), Ga at 1.97 Å (5 O), Zn at 1.98 Å (4 O)", "atoms_within_3.5_Å_of_the_moving_O_xyz": "O 0.00 0.00 0.00; Ga 1.80 0.27 0.03; Ga -0.64 -0.61 1.76; Zn -1.23 1.54 -0.19; O 1.16 -1.41 1.76; O -2.11 0.64 1.32; O -2.08 -0.62 -1.73; O 1.78 1.92 -0.96; Ga -0.78 -1.83 -1.99; O 3.06 -0.94 -0.64; O 0.18 0.26 3.30; O 2.94 0.49 1.54; O -1.62 2.18 -2.02; O 0.91 -2.35 -2.31", "imaginary_wavenumber_cm⁻¹": 107}, "end": {"metals_about_the_emptied_site": "Ga3Zn"}, "end_over_the_start_eV": {"r²SCAN": 0.57, "HSE06": 0.57, "DD-PBE0": 0.62, "HISS": 0.75, "HSE06, relaxed": 0.57}, "barrier_eV": {"r²SCAN": 0.92, "HSE06": 0.94, "DD-PBE0": 1.0, "HISS": 1.17, "HSE06, relaxed": 0.94}, "barrier's_range_across_methods": {"eV": 0.26, "percent_of_their_mean": 26}, "repeats": [{"method": "r²SCAN in VASP 6.6.1, with its usual PAW potentials (In_d, Ga_d, Zn, O and H), at 600 eV and at the same k-point and structures. Where a filled level lies within 0.5 eV of the conduction edge, the lower of a singlet and a triplet is taken. A charged cell's PBEsol start warns of BRMIX, as it begins from neutral atoms.", "barrier_eV": 0.88}], "zero-point_change_eV": -0.06, "rates": {"100 °C": {"prefactor_THz": 24.0, "log10_of_the_rate_per_second": {"r²SCAN": 1.0, "HSE06": 0.7, "DD-PBE0": -0.2, "HISS": -2.5, "HSE06, relaxed": 0.7}, "range_in_decades": 3.5}, "250 °C": {"prefactor_THz": 19.0, "log10_of_the_rate_per_second": {"r²SCAN": 4.4, "HSE06": 4.2, "DD-PBE0": 3.6, "HISS": 2.0, "HSE06, relaxed": 4.2}, "range_in_decades": 2.5}, "400 °C": {"prefactor_THz": 17.0, "log10_of_the_rate_per_second": {"r²SCAN": 6.4, "HSE06": 6.2, "DD-PBE0": 5.7, "HISS": 4.5, "HSE06, relaxed": 6.2}, "range_in_decades": 1.9}}}, {"hop": "the vacancy moves", "saddles_on_the_way": 2, "at_the_highest": "a rearrangement on the way", "film's_change": {"furthest_move": "O by 3.55 Å", "move_over_0.5_Å": "7 O and 1 Zn", "bonds_broken": "5 Ga–O and 2 Zn–O", "bonds_made": "6 Ga–O and 4 Zn–O"}, "saddle": {"its_unstable_mode_moves_most": "O", "moving_O's_metals": "Zn at 1.89 Å (4 O), Ga at 1.91 Å (5 O)", "atoms_within_3.5_Å_of_the_moving_O_xyz": "O 0.00 0.00 0.00; Zn 1.31 0.19 1.35; Ga -0.85 1.71 0.03; Ga -1.22 -1.32 1.55; Ga 1.71 1.05 -1.63; O -2.50 0.54 0.59; O 0.10 2.01 -1.69; O 0.12 2.13 1.63; O 0.45 -1.39 2.29; Ga -1.09 -2.16 -1.39; O -1.84 -0.57 -2.12; O -2.00 -2.29 0.24; O 0.62 -2.70 -1.40; O 3.17 0.15 -0.93; Zn -1.02 0.78 -3.18; Ga -3.29 -0.05 -1.09"}, "end": {"metals_about_the_emptied_site": "Ga3Zn"}, "end_over_the_start_eV": {"r²SCAN": 0.8, "HSE06": 0.84, "DD-PBE0": 0.9, "HISS": 1.07, "HSE06, relaxed": 0.83}, "barrier_eV": {"r²SCAN": 1.4, "HSE06": 1.52, "DD-PBE0": 1.64, "HISS": 1.88, "HSE06, relaxed": 1.49}, "barrier's_range_across_methods": {"eV": 0.48, "percent_of_their_mean": 30}, "notes": ["It has no rates, as the start or the saddle has another imaginary mode, or the saddle none."]}, {"hop": "the vacancy moves", "saddles_on_the_way": 2, "film's_change": {"furthest_move": "O by 2.01 Å", "move_over_0.5_Å": "8 O, 2 Zn and 2 Ga", "bonds_broken": "4 Ga–O and 1 Zn–O", "bonds_made": "4 Ga–O and 3 Zn–O"}, "saddle": {"its_unstable_mode_moves_most": "O", "moving_O's_metals": "Ga at 1.77 Å (4 O), Zn at 1.87 Å (4 O)", "atoms_within_3.5_Å_of_the_moving_O_xyz": "O 0.00 0.00 0.00; Ga 0.71 1.26 -1.02; Zn 0.11 0.44 1.81; O -0.89 2.26 -1.19; O -0.44 -2.62 -0.87; Ga -2.08 -1.86 -0.75; O 2.00 0.77 1.95; O 1.32 0.44 -2.57; O -0.55 -1.23 2.65; Ga -1.91 2.37 0.39; O 1.83 -2.16 1.39; Ga 1.18 -2.96 -0.11; O -2.78 -0.29 -1.56; O -0.88 2.42 1.93; Ga 3.00 -0.60 1.27; Zn -1.92 1.08 -2.59", "imaginary_wavenumber_cm⁻¹": 67}, "end": {"metals_about_the_emptied_site": "Ga3Zn"}, "end_over_the_start_eV": {"r²SCAN": 1.45, "HSE06": 1.48, "DD-PBE0": 1.62, "HISS": 1.84}, "barrier_eV": {"r²SCAN": 1.73, "HSE06": 1.77, "DD-PBE0": 1.87, "HISS": 2.01, "HSE06, relaxed": 1.77}, "barrier's_range_across_methods": {"eV": 0.28, "percent_of_their_mean": 15}, "zero-point_change_eV": -0.08, "rates": {"100 °C": {"prefactor_THz": 390.0, "log10_of_the_rate_per_second": {"r²SCAN": -8.7, "HSE06": -9.3, "DD-PBE0": -10.7, "HISS": -12.5, "HSE06, relaxed": -9.3}, "range_in_decades": 3.8}, "250 °C": {"prefactor_THz": 300.0, "log10_of_the_rate_per_second": {"r²SCAN": -2.2, "HSE06": -2.6, "DD-PBE0": -3.5, "HISS": -4.9, "HSE06, relaxed": -2.6}, "range_in_decades": 2.7}, "400 °C": {"prefactor_THz": 260.0, "log10_of_the_rate_per_second": {"r²SCAN": 1.5, "HSE06": 1.2, "DD-PBE0": 0.4, "HISS": -0.6, "HSE06, relaxed": 1.2}, "range_in_decades": 2.1}}, "notes": ["At the end, relaxing in HSE06 led to another structure, with a move of 0.8 Å, so that has no value."]}]}, {"charge": "0", "start": {"vacant_O_site_in_the_perfect_film": {"its_metals_(and_how_many_O_each_has)": "Ga at 1.81 Å (4 O), Ga at 1.81 Å (4 O), Zn at 1.94 Å (4 O)", "Bader_charge_e": -1.32, "electron's_potential_energy_over_the_mean_at_O_eV": -0.08}}, "search": "11 relaxations at neighbouring places, 74 NEBs and 68 saddles", "ionising": "It can give electrons to the conduction band. In r²SCAN the lowest such way found has its top 0.82 eV over the start. That is only an upper bound, and has no rate, since the band lies well over its true edge at this k-point. That way is lower than any hop that was found at this charge, so in r²SCAN it would probably ionise first.", "hops": [{"hop": "the vacancy moves", "saddles_on_the_way": 3, "film's_change": {"furthest_move": "O by 2.61 Å", "move_over_0.5_Å": "4 O, 2 Ga and 3 Zn", "bonds_broken": "4 Ga–O and 5 Zn–O", "bonds_made": "4 Ga–O and 4 Zn–O"}, "saddle": {"its_unstable_mode_moves_most": "O", "moving_O's_metals": "Ga at 1.91 Å (3 O), Zn at 1.92 Å (4 O), Zn at 2.14 Å (5 O), Ga at 2.30 Å (4 O)", "atoms_within_3.5_Å_of_the_moving_O_xyz": "O 0.00 0.00 0.00; Ga 0.85 -1.24 -1.17; Zn -1.80 -0.51 0.43; Zn 0.29 1.04 1.85; Ga 0.81 -1.76 1.22; O -1.68 0.35 2.19; O -2.58 0.86 -0.83; O 2.20 1.58 1.04; Ga -1.37 2.06 -1.53; O -0.28 2.89 -0.21; O 1.04 -0.55 2.68; O 2.57 -0.50 -1.34; O 0.14 -1.26 -2.95; Ga 1.64 2.86 -0.08", "imaginary_wavenumber_cm⁻¹": 164}, "end": {"trapped_electrons": {"of_the_highest_filled_level": "Ga with 3 O has 22% (and gains 0.78 e)"}, "metals_about_the_emptied_site": "Ga4"}, "end_over_the_start_eV": {"r²SCAN": 0.62, "HSE06": 0.79, "DD-PBE0": 0.92, "HISS": 0.98, "HSE06, relaxed": 0.75}, "barrier_eV": {"r²SCAN": 1.1, "HSE06": 1.18, "DD-PBE0": 1.22, "HISS": 1.28, "HSE06, relaxed": 1.19}, "barrier's_range_across_methods": {"eV": 0.18, "percent_of_their_mean": 15}, "repeats": [{"method": "r²SCAN in VASP 6.6.1, with its usual PAW potentials (In_d, Ga_d, Zn, O and H), at 600 eV and at the same k-point and structures. Where a filled level lies within 0.5 eV of the conduction edge, the lower of a singlet and a triplet is taken. A charged cell's PBEsol start warns of BRMIX, as it begins from neutral atoms.", "barrier_eV": 1.1}], "zero-point_change_eV": -0.04, "rates": {"100 °C": {"prefactor_THz": 21.0, "log10_of_the_rate_per_second": {"r²SCAN": -1.5, "HSE06": -2.6, "DD-PBE0": -3.1, "HISS": -3.9, "HSE06, relaxed": -2.7}, "range_in_decades": 2.4}, "250 °C": {"prefactor_THz": 18.0, "log10_of_the_rate_per_second": {"r²SCAN": 2.7, "HSE06": 1.9, "DD-PBE0": 1.5, "HISS": 1.0, "HSE06, relaxed": 1.8}, "range_in_decades": 1.7}, "400 °C": {"prefactor_THz": 17.0, "log10_of_the_rate_per_second": {"r²SCAN": 5.0, "HSE06": 4.4, "DD-PBE0": 4.1, "HISS": 3.7, "HSE06, relaxed": 4.3}, "range_in_decades": 1.4}}, "notes": ["At the end, in r²SCAN, HSE06 and HISS, the highest filled level lies over the conduction edge or within 0.3 eV of it, so in a larger cell the band may take its electrons.", "At the end, in r²SCAN and HSE06, two electrons are unpaired, though the structure was found without spin."]}]}], "note_on_the_runs": "A run of rough relaxations has up to four, with the time of all and the steps of the longest.", "run_times": ["rough r²SCAN relaxations of a search, in our DFT code, 13 runs (167 atoms): 138 to 1,426 s each on 4 vCPUs (AMD EPYC, Intel Xeon).", "rough r²SCAN bands, with their saddles and descents, in our DFT code, 89 runs (167 atoms): 128 to 6,909 s each on 4 vCPUs (AMD EPYC, Intel Xeon).", "rough r²SCAN bands, with their saddles and descents, in our DFT code, 30 runs (167 atoms): 174 to 2,811 s each on 8 vCPUs (AMD EPYC, AMD EPYC 9755, Intel Xeon).", "a rough r²SCAN saddle and its descents, in our DFT code, 2 runs (167 atoms): 240 to 332 s each on 4 vCPUs (AMD EPYC).", "r²SCAN saddle search and single point, in our DFT code, 3 runs (167 atoms): 275 to 555 s each on 8 vCPUs (AMD EPYC, AMD EPYC 9755, Intel Xeon).", "single points in HSE06, DD-PBE0, HISS, with the search for lower states, in our DFT code, 8 runs (167 atoms): 36 to 143 s each on one H100.", "HSE06 saddle search and single point, in our DFT code, 4 runs (167 atoms): 24 to 87 s each on one H100.", "r²SCAN relaxation and single point, in our DFT code, 2 runs (167 atoms): 307 to 569 s each on 8 vCPUs (Intel Xeon).", "HSE06 relaxation and single point, in our DFT code, 4 runs (167 atoms): 19 to 49 s each on one H100.", "the whole cell's rough r²SCAN force constants, by finite differences, in our DFT code, 6 runs (167 atoms): 155 to 190 s each on one H100.", "r²SCAN relaxation and single point, in our DFT code, 2 runs (167 atoms): 14 to 21 s each on one H100.", "rough r²SCAN bands, with their saddles and descents, in our DFT code, 14 runs (167 atoms): 10 to 80 s each on one H100.", "r²SCAN saddle search and single point, in our DFT code, 2 runs (167 atoms): 17 to 18 s each on one H100."]}